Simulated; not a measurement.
{"reaction": "RhCl3 + Al(CH3)3 → Rh(CH3)Cl2 + Al(CH3)2Cl", "what": "Exchange of ligands in the gas: Cl on Rh changes places with CH3 on the Al of Al(CH3)3.", "about": "One reaction of two uncharged molecules in the gas. The first is a precursor for atomic layer or chemical vapour deposition, a fragment of one or the product of its earlier exchanges, and the other a co-reactant, etchant, by-product or radical that it may meet. Such reactions run where doses overlap, and are only analogues of those on a surface. The reaction was listed by rule, so the same pair may react faster in another way, and its molecules may never have been made. Each is taken as a monomer, though some, such as BH3 and many of Al's, dimerise. Formulas show which atoms are joined, and no multiple bonds.", "method": {"program": "PySCF 2.15.1, in Gaussian basis sets with density fitting. Elements beyond Kr have scalar-relativistic core potentials, and lighter ones no relativity.", "search": "The learned potential OrbMol-v2 searched each molecule's shapes, conformers and spins. It sought the path from random guesses with the bonds half made, and by drawing the free molecules together, and followed each saddle down on both sides. Isomers of one complex are taken to interconvert freely.", "structures": "The lowest few forms of each molecule and the lowest path's saddles were relaxed in ωB97X-D3(BJ), in def2-TZVP with def2-SVP on C and H. So were that path's intermediates, and the reactants' complex and the deepest one where the potential binds them by over 34 kJ/mol, in one whole spin. That functional also gave the harmonic vibrations (by finite differences), the dipoles, the Mayer bond orders and the Hirshfeld charges, whose free atoms are spherical, spin-restricted Hartree–Fock ones.", "energies": "Single points on those structures in def2-TZVPD, with no counterpoise correction. ωB97M-V is the main method, and each molecule has the spin that is lowest in it. Open shells are unrestricted, and so is a singlet saddle, pair's complex or molecule with a partly filled d shell, where ωB97X-D3(BJ) finds that lower. Those states were tested for stability only in that functional, from which the others start. The d⁰ molecules of Cr, Ru and Os were tested too, unless a doubt says otherwise, but are taken as open shells only where all four functionals prefer that by 8 kJ/mol or more, since exact exchange favours it. Other singlet molecules are restricted and untested. r²SCAN has no exact exchange, and usually puts barriers too low. Spin–orbit coupling is left out, but for the levels of free O, OH and halogen atoms, which are from separate first-order PBE0 runs in our DFT code.", "CCSD(T)": "On restricted Hartree–Fock orbitals with a frozen core, in def2-TZVPP, plus MP2's change on going to def2-QZVPP. It isn't extrapolated to a complete basis. Transition metals' outer s and p shells, and the d shells of Ga to Br and In to I, are correlated in these valence bases with no counterpoise correction, which overbinds their saddles and complexes (by up to 26 kJ/mol, or 39%, in a few tests in MP2).", "thermal_terms": "Ideal gases at 1 bar, of rigid rotors with unscaled harmonic vibrations, each in one conformer. The entropy of modes under about 100 cm⁻¹ is damped by Grimme's formula. All the methods share these terms.", "rates": "Transition-state theory from the free reactants over each saddle, with Eckart's tunnelling. That is in series with their meeting, as hard spheres 5 Å across, and with the products' parting, by detailed balance with such a meeting (or for a single product, with its falling apart at kT/h). They're forward rates, in the limit of high pressure, with any complex in a steady state. An error of 10 kJ/mol changes one eightfold at 300 °C. The shared entropies' error can be tenfold too, and isn't in the spread."}, "known_errors": ["Against measurements on small molecules, ωB97M-V missed three of our five marks. Its reaction enthalpies are off by 7 kJ/mol on average (8%) in 27 cases with no transition metal, which passed, and by 20 (24%) in 14 with one, which missed. Its 16 rates of abstraction are off threefold on average, which passed. Its 12 other rates are off twentyfold, and their changes between like cases by 106%, which missed. The worst are its only two of transition metals: Ti(NMe2)4 with NH3 is ten million times too slow, for no known reason, and Fe(CO)4 with H2, which changes spin, 20,000 times too fast. Its 20 activation energies are off by 7 kJ/mol (42%), which missed. In that order CCSD(T), which lacks that Ti case, is off by 6%, 16%, elevenfold, eightfold and 21%. Four more cases have no calculated rate. Nearly all the rates are of silanes and germanes, and none is of Mo, W, Ru, Rh or Ir, nor of an exchange between centres, a silylation, an addition to an oxo or a transfer of O.", "In 47 random cases with a rate, most of them small, a separate search from other random starts gave one over ten times higher in 1 (2%), by 300,000 times, and over ten times lower in 2.", "DFT refines only the potential's lowest saddle for a stage, unless that fails. "], "molecules": {"RhCl3": {"spin": "singlet", "other_spins_over_it_kJ_mol": {"triplet": {"ωB97M-V": 8.6, "PW6B95-D3(BJ)": -3.1, "PBE0-D3(BJ)": -10.5, "r²SCAN-D4": -22.6}, "quintet": {"ωB97M-V": 30.4, "PW6B95-D3(BJ)": 22.2, "PBE0-D3(BJ)": 11.1, "r²SCAN-D4": -10.9}}, "reacting_bonds": ["Rh–Cl 2.16 Å, order 1.09"], "charges_e": ["Rh +0.47"], "dipole_D": 2.44, "symmetry_number": 3}, "Al(CH3)3": {"spin": "singlet", "reacting_bonds": ["Al–C 1.96 Å, order 1.05"], "dipole_D": 0.01, "symmetry_number": 6}, "Rh(CH3)Cl2": {"spin": "triplet", "other_spins_over_it_kJ_mol": {"singlet": {"ωB97M-V": 8.5, "PW6B95-D3(BJ)": 12.0, "PBE0-D3(BJ)": 18.1, "r²SCAN-D4": 26.4}}, "reacting_bonds": ["Rh–C 2.01 Å, order 1.04"], "charges_e": ["Rh +0.47"], "dipole_D": 1.52, "symmetry_number": 2}, "Al(CH3)2Cl": {"spin": "singlet", "reacting_bonds": ["Al–Cl 2.11 Å, order 1.14"], "charges_e": ["Al +0.58"], "dipole_D": 2.18, "symmetry_number": 2}}, "reaction_enthalpy_at_298_K_kJ_mol": {"ωB97M-V": -163.6, "PW6B95-D3(BJ)": -162.1, "PBE0-D3(BJ)": -168.7, "r²SCAN-D4": -172.7, "CCSD(T)": -168.7, "range": "10.6 kJ/mol, 6% of their mean size", "signs": "agree"}, "of_which_zero_point_kJ_mol": 4.0, "reaction_entropy_at_298_K_J_mol_K": 16.2, "ωB97M-V_reaction_free_energy_at_1_bar_kJ_mol": {"100 °C": -169.9, "200 °C": -171.9, "300 °C": -173.8, "400 °C": -175.9}, "paths": [{"whole_spin": "singlet", "tries": 64, "path": "The lowest found. A lower one may exist.", "stages": [{"no_barrier": "On the potential the free reactants can fall together into the products' complex with no barrier. ωB97X-D3(BJ) single points at 25 places on that approach, from +4 to -345 kJ/mol over those molecules in their lowest spins, show none over 4 kJ/mol, though one between two of them wouldn't show, and that functional and basis tend to bind more than ωB97M-V does."}], "lowest_complexes_found": [{"what": "the products' complex", "enthalpy_over_the_free_reactants_at_298_K_kJ_mol": {"ωB97M-V": -351.5, "PW6B95-D3(BJ)": -351.2, "PBE0-D3(BJ)": -352.8, "r²SCAN-D4": -351.3, "range": "1.6 kJ/mol, 0% of their mean size", "signs": "agree"}, "entropy_at_298_K_J_mol_K": -192.9, "parting": ["Rh–Cl 4.09 Å, order 0.00", "Al–C 3.39 Å, order 0.00"], "forming": ["Rh–C 1.99 Å, order 1.11", "Al–Cl 2.11 Å, order 1.16"], "other_bonds_between_the_two": ["Rh–Al 2.63 Å, order 0.28", "Rh–C 2.05 Å, order 0.93", "Cl–Al 2.20 Å, order 0.72"], "charge_on_the_first_reactants_atoms_e": -0.22}, {"what": "an intermediate with both the old and the new bonds, off the path that was found", "enthalpy_over_the_free_reactants_at_298_K_kJ_mol": {"ωB97M-V": -188.2, "PW6B95-D3(BJ)": -190.2, "PBE0-D3(BJ)": -191.4, "r²SCAN-D4": -194.1, "range": "5.9 kJ/mol, 3% of their mean size", "signs": "agree"}, "entropy_at_298_K_J_mol_K": -197.8, "parting": ["Rh–Cl 2.27 Å, order 0.83", "Al–C 2.05 Å, order 0.62"], "forming": ["Rh–C 2.25 Å, order 0.56", "Al–Cl 2.24 Å, order 0.59"], "other_bonds_between_the_two": ["Rh–Al 2.34 Å, order 0.42", "Rh–C 2.25 Å, order 0.56"], "charge_on_the_first_reactants_atoms_e": -0.2}]}, {"whole_spin": "triplet", "tries": 64, "path": "The lowest found. A lower one may exist.", "stages": [{"no_saddle_in_DFT": "On the potential the free reactants can fall together into the products' complex with no barrier. ωB97X-D3(BJ) single points at 22 places on that approach, from -37 to -315 kJ/mol over those molecules in their lowest spins, rise by 31 kJ/mol, so there may be a barrier of up to about that, but a search from their top found no saddle of this reaction."}]}], "rates": {"whole_spin": "singlet", "no_saddle": "The methods enter only by the reaction's free energy, so their agreement says nothing of the rate's error.", "°C": [100, 200, 300, 400], "log10_rate_constant_cm3_per_molecule_and_s": {"hard spheres": [-9.5, -9.5, -9.4, -9.4]}, "ωB97M-V_log10_chance_per_collision": [0.0, 0.0, 0.0, 0.0], "ωB97M-V_limited_at_300_°C_by": "the reactants' meeting, so this is only a ceiling, and the need to line up can make the real rate far lower"}, "doubts": ["Some of these results are doubtful; see the notes after them."], "notes_on_the_results": {"doubts": ["RhCl3 is lower as a triplet in PW6B95-D3(BJ) (3 kJ/mol) and PBE0-D3(BJ) (10 kJ/mol) and r²SCAN-D4 (23 kJ/mol), but every method's values are for the singlet.", "RhCl3 is lower as a quintet in r²SCAN-D4 (11 kJ/mol), but every method's values are for the singlet.", "CCSD(T) is unsure for Rh(CH3)Cl2, whose T1 diagnostic is 0.053.", "A stage of the triplet path has no saddle in DFT, and its rate takes that stage to be no bottleneck.", "The rate is the singlet path's, which the products in their lowest spins can reach only by a change of spin. That crossing wasn't calculated, and can make it far slower, unless they can first form in that spin at little cost.", "At 100 °C and 1 bar a complex's free energy in ωB97M-V is 110 kJ/mol under both the free reactants' and the products'. So once collisions have cooled it the pair can be held there, and the products may come far more slowly than this rate, which counts only free reactants."]}, "run_times": ["search over shapes, conformers and spins, with the learned potential OrbMol-v2, 4 runs (4 to 13 atoms): 26 to 33 s each on 4 vCPUs (AMD EPYC, Intel Xeon).", "ωB97X-D3(BJ) relaxations and vibrations, and single points in four functionals, in PySCF, 2 runs (4 to 7 atoms): 1,297 to 2,170 s each on 16 vCPUs (AMD EPYC, Intel Xeon).", "ωB97X-D3(BJ) relaxations and vibrations, and single points in four functionals, in PySCF, 2 runs (10 to 13 atoms): 141 to 320 s each on 4 vCPUs (AMD EPYC).", "search for a reaction's path, with the learned potential OrbMol-v2, 2 runs (17 atoms): 443 to 478 s each on 16 vCPUs (AMD EPYC).", "ωB97X-D3(BJ) single points along a path, in PySCF (17 atoms): 1,579 s on 8 vCPUs (AMD EPYC).", "ωB97X-D3(BJ) relaxation of a complex, its vibrations, and single points in four functionals, in PySCF, 2 runs (17 atoms): 2,080 to 3,210 s each on 8 vCPUs (AMD EPYC).", "ωB97X-D3(BJ) single points along a path, and a saddle search from its top, in PySCF (17 atoms): 17,567 s on 8 vCPUs (AMD EPYC).", "CCSD(T) in a triple-zeta basis, and MP2 in that and a quadruple-zeta one, in PySCF, 3 runs (4 to 13 atoms): 167 to 411 s each on 8 vCPUs (AMD EPYC).", "CCSD(T) in a triple-zeta basis, and MP2 in that and a quadruple-zeta one, in PySCF (7 atoms): 1,868 s on 16 vCPUs (AMD EPYC)."]}